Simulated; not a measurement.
{"formula": "LaCmCl6", "space_group": "P-6", "property": "altermagnetism and spin splitting", "method": {"name": "r²SCAN+rVV10", "program": "dft", "known_error": "Its classing of a given order agreed with a second analysis for all 137 antiferromagnets in our tests, so it is as sure as the calculated order and structure."}, "notes": ["The values leave out spin–orbit coupling.", "The remaining notes are on the crystal's structure and ground state.", "Nearly all the compounds of Cm from which the hull is built are copies of like elements' compounds, so a missing competing phase is likelier than usual.", "The gap of a halide in r²SCAN+rVV10 is typically 25 to 35% too narrow, by our tests.", "With spin–orbit coupling a gap in r²SCAN+rVV10 is usually too narrow, so it needn't be nearer the real one than the gap without.", "r²SCAN+rVV10 can choose the wrong magnetic order, or give one to a crystal that really has none."], "structure": {"cell": {"a": 7.408, "c": 4.284}, "sites": [["La", "1a", 0, 0, 0], ["Cm", "1d", "1/3", "2/3", 0.5], ["Cl", "3j", 0.0569, 0.424, 0], ["Cl", "3k", 0.284, 0.253, 0.5]], "relaxed_in": "r²SCAN+rVV10", "starting_structure": "a guess, made by putting other elements into another crystal's structure, with its cell estimated from like compounds, by learned potentials and a fit to DFT's volumes"}, "values": {"is_altermagnet": false, "largest_spin_moment_within_a_sphere_μB": 6.78}, "ground_state": {"method": "r²SCAN+rVV10", "program": "dft", "energy_above_hull_meV_per_atom": 4, "magnetic_order": "antiferromagnetic"}, "notes_on_the_results": {"notes": ["In the calculated order, spins are opposed in all of the Cm–Cm pairs at 4.28 Å. The real crystal's pattern can be another.", "It isn't an altermagnet, since a translation takes one spin's atoms to the other's, which makes the two spins' bands the same at every k-point. None of the orders that were searched is one."]}}